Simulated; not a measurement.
{"material": "Fm-3m LiCl(100) on F-43m CdTe(110)", "family": "junctions of semiconductors and insulators", "design": {"substrate": "CdTe", "film": "LiCl", "fit": 1}, "method": "One abrupt interface between two stoichiometric slabs in vacuum, at 0 K, with the film strained to the substrate. Indices are on the axes of each space group's standard setting. Each crystal was relaxed beforehand in r²SCAN+rVV10 in VASP. The learned potential PET-MAD ranked its faces and endings, and with D3 chose the arrangement, and but for magnetic metals and some other magnets set the film's thinning and inner displacements and each slab's far face, which DFT holds as they are. r²SCAN+rVV10 in our DFT code (PAW, 480 eV, dipole correction) relaxed up to 6 Å on each side of the interface, and the same atoms of each slab alone, for up to three pairs of endings. The values are those of the pair with the highest work of separation less the cost of its two cuts, which is the potential's less what the bare slabs gain in DFT. Band edges are those of the unstrained bulk crystals in HSE06, plus any spin–orbit shift from r²SCAN in VASP, lined up by the atoms' potentials in each slab's middle, and followed to the interface along any field there.", "check_against_measurements": {"summary": "The valence offsets were compared with published measurements on 103 pairs, whatever face was measured, and the conduction offsets on 40, many of them derived from measured gaps. They were 0.91 and 0.93 eV off (root mean square). Half of the valence offsets were within 0.38 eV, but 19 missed by over 1 eV, and the worst by 3.9 eV. Sorted afterwards, those with a face that is said to be made neutral by a partly filled plane, or with a warning of a field, did no better than predicting no change, and those with a gap of over 6 eV were about 1.2 eV off. The work and the dipole are unchecked. About a fifth of the library was added after this comparison: most of its magnets, ordered alloys and semimetals, every crystal of over 24 atoms, and those with Pr, Nd or a noble gas.", "properties": {"valence offset": {"bar": "missed, with a mean error in a change of 0.92 eV, against a bar of 0.35 and 1.76 for predicting no change", "least_change_taken_as_resolved": "0.95 eV"}, "conduction offset": {"bar": "missed, with a mean error in a change of 0.70 eV, against a bar of 0.35 and 1.42 for predicting no change", "least_change_taken_as_resolved": "0.95 eV"}}}, "known_limit": "Our DFT code often warns that a k-mesh, which is shifted off Γ, lacks the crystal's symmetry. For 107 bulk crystals with that warning, the HSE06 gaps were within 0.1 eV of VASP's. Its effect on the slabs is untested.", "warnings": ["Nothing tests how far the two crystals would react in time, or whether this interface could be grown. Other faces, endings or oxygen contents can give very different values."], "caution": "Some of these results are doubtful; see the notes after them.", "substrate": {"formula": "CdTe", "space_group": "F-43m", "lattice_lengths_A": [6.527, 6.527, 6.527], "face": "(110)", "cells_in_the_ending": 1, "outer_planes_before_relaxing": "CdTe, CdTe at 2.3 Å", "on_the_relaxed_bare_face": "each element's outermost atom lies at a depth of 0.0 Å for Te and 0.8 Å for Cd", "hse06_gap_eV": 1.29, "r2scan_rvv10_gap_without_spin_orbit_coupling_eV": 1.17, "spin_orbit_coupling_included": true, "bare_ionisation_energy_eV": 5.45, "bare_electron_affinity_eV": 4.16}, "film": {"formula": "LiCl", "space_group": "Fm-3m", "lattice_lengths_A": [5.083, 5.083, 5.083], "face": "(100)", "cells_in_the_ending": 1, "outer_planes_before_relaxing": "LiCl, LiCl at 2.5 Å", "on_the_relaxed_bare_face": "each element's outermost atom lies at a depth of 0.0 Å for Cl and 0.2 Å for Li", "note": "The lattice lengths are the unstrained crystal's, and the bare levels the strained film's.", "hse06_gap_eV": 7.89, "r2scan_rvv10_gap_without_spin_orbit_coupling_eV": 7.33, "spin_orbit_coupling_included": false, "bare_ionisation_energy_eV": 7.85, "bare_electron_affinity_eV": -0.04}, "fit": "9 cells of LiCl(100) on 4 of CdTe(110), with [01-2] along [1-1-1], in 120.5 Å² and 224 atoms; the film is strained by +4.9% and −1.1% in the plane and −1.1% along its normal", "values": {"valence_offset_eV": -2.72, "conduction_offset_eV": 3.88, "work_of_separation_J_per_m2": 0.16, "shortest_distance_across_A": 2.76, "interface_dipole_eV": -0.32, "alignment": "straddling (type I), with the lower conduction edge in CdTe and the higher valence edge in CdTe"}, "standard_errors": {}, "definitions": {"valence_offset_eV": "The film's valence edge less the substrate's.", "conduction_offset_eV": "The film's conduction edge less the substrate's.", "work_of_separation_J_per_m2": "The energy to part the interface into two relaxed slabs, with the film still strained.", "shortest_distance_across_A": "The shortest distance between an atom of the substrate and one of the film.", "interface_dipole_eV": "How far joining raises the film's levels against the substrate's, from where a common vacuum level puts them."}, "search": ["the learned potential PET-MAD, with D3's dispersion, relaxed 32 placings, and has a work of separation of 0.19 J/m² for this one", "CdTe ends, before relaxing and in one cell of its face, in CdTe, CdTe at 2.3 Å", "LiCl ends, before relaxing and in one cell of its face, in LiCl, LiCl at 2.5 Å"], "other_endings": [], "bonding": "shortest distance across 2.76 Å (Cl–Cd, the film's atom first); contacts within 1.17 times their covalent radii and 0.7 Å of both atoms' shortest: Cl–Cd 0.8 per nm² at 2.76 Å, Li–Te 0.8 per nm² at 3.09 Å", "structure": {"cell_A": [[9.23, 6.527, 0.0], [-9.23, 6.527, 0.0], [0.0, 0.0, 56.0]], "symbols": "Cd Te Cd Te Cd Te Cd Te Cd Te Cd Te Cd Te Cd Te Cd Te Cd Te Cd Te Cd Te Cd Te Cd Te Cd Te Cd Te Cd Te Cd Te Cd Te Cd Te Cd Te Cd Te Cd Te Cd Te Cd Te Cd Te Cd Te Cd Te Cd Te Cd Te Cd Te Cd Te Cd Te Cd Te Cd Te Cd Te Cd Te Cd Te Cd Te Cd Te Li Cl Li Cl Li Cl Li Cl Li Cl Li Cl Li Cl Li Cl Li Cl Li Cl Li Cl Li Cl Li Cl Li Cl Li Cl Li Cl Li Cl Li Cl Li Cl Li Cl Li Cl Li Cl Li Cl Li Cl Li Cl Li Cl Li Cl Li Cl Li Cl Li Cl Li Cl Li Cl Li Cl Li Cl Li Cl Li Cl Li Cl Li Cl Li Cl Li Cl Li Cl Li Cl Li Cl Li Cl Li Cl Li Cl Li Cl Li Cl Li Cl Li Cl Li Cl Li Cl Li Cl Li Cl Li Cl Li Cl Li Cl Li Cl Li Cl Li Cl Li Cl Li Cl Li Cl Li Cl Li Cl Li Cl Li Cl Li Cl Li Cl Li Cl Li Cl Li Cl", "substrate_atoms": 80, "positions_from_the_learned_potential_A": [[-2.31, 10.26, 7.91], [4.61, 5.04, 7.1], [-4.62, 6.46, 9.52], [-2.31, 8.11, 9.65], [-2.31, 9.79, 11.91], [4.62, 4.9, 11.91], [4.62, 6.53, 14.22], [-2.31, 8.16, 14.22], [-2.31, 9.79, 16.53], [4.62, 4.9, 16.53], [-4.62, 6.53, 18.83], [-2.31, 8.16, 18.83], [-2.31, 9.79, 21.14], [4.62, 4.9, 21.14], [-4.62, 6.53, 23.45], [-2.31, 8.16, 23.45], [-2.31, 9.69, 25.85], [4.64, 4.82, 25.67], [-4.69, 6.75, 27.98], [-2.31, 8.25, 28.22], [2.3, 3.73, 7.91], [-0.0, 5.04, 7.1], [-0.0, 12.99, 9.52], [-6.93, 8.11, 9.65], [2.31, 3.26, 11.91], [0.0, 4.9, 11.91], [0.0, 6.53, 14.22], [2.31, 1.63, 14.22], [2.31, 3.26, 16.53], [0.0, 4.9, 16.53], [0.0, 0.0, 18.83], [2.31, 1.63, 18.83], [2.31, 3.26, 21.14], [0.0, 4.9, 21.14], [0.0, 0.0, 23.45], [2.31, 1.63, 23.45], [2.33, 3.23, 25.8], [-0.02, 4.81, 25.67], [0.04, 0.45, 27.46], [2.29, 1.85, 28.19], [2.3, 10.26, 7.91], [-0.0, 11.57, 7.1], [-0.0, 6.46, 9.52], [2.3, 8.11, 9.65], [2.31, 9.79, 11.91], [0.0, 11.42, 11.91], [0.0, 13.05, 14.22], [2.31, 8.16, 14.22], [2.31, 9.79, 16.53], [0.0, 11.42, 16.53], [0.0, 6.53, 18.83], [2.31, 8.16, 18.83], [2.31, 9.79, 21.14], [0.0, 11.42, 21.14], [0.0, 6.53, 23.45], [2.31, 8.16, 23.45], [2.35, 9.77, 25.81], [-0.0, 11.35, 25.7], [-0.02, 6.94, 27.45], [2.31, 8.24, 28.16], [-2.31, 3.73, 7.91], [-4.62, 5.04, 7.1], [4.61, 6.46, 9.52], [6.92, 8.11, 9.65], [-2.31, 3.26, 11.91], [-4.62, 4.9, 11.91], [-4.62, 6.53, 14.22], [6.92, 8.16, 14.22], [-2.31, 3.26, 16.53], [-4.62, 4.9, 16.53], [4.62, 6.53, 18.83], [6.92, 8.16, 18.83], [-2.31, 3.26, 21.14], [-4.62, 4.9, 21.14], [4.62, 6.53, 23.45], [-2.31, 1.63, 23.45], [-2.38, 3.23, 25.84], [-4.62, 4.93, 25.8], [4.62, 6.93, 27.46], [-2.31, 1.7, 28.19], [-5.97, 5.99, 48.73], [-3.4, 6.35, 48.9], [-3.4, 6.36, 46.39], [-5.97, 5.98, 46.32], [-5.97, 5.98, 43.84], [-3.41, 6.35, 43.84], [-3.41, 6.35, 41.33], [-5.97, 5.98, 41.33], [-5.97, 5.98, 38.81], [-3.41, 6.35, 38.81], [-3.41, 6.35, 36.3], [-5.97, 5.98, 36.3], [-5.94, 6.0, 33.93], [-3.43, 6.34, 33.76], [-3.21, 6.16, 31.36], [-5.33, 5.64, 30.34], [1.21, 9.62, 48.73], [3.77, 9.97, 48.9], [3.78, 9.98, 46.39], [1.21, 9.61, 46.32], [1.21, 9.61, 43.84], [3.77, 9.97, 43.84], [3.77, 9.97, 41.33], [1.21, 9.61, 41.33], [1.21, 9.61, 38.81], [3.77, 9.97, 38.81], [3.77, 9.97, 36.3], [1.21, 9.61, 36.3], [1.18, 9.63, 33.75], [3.78, 10.04, 33.72], [3.91, 9.9, 31.25], [1.15, 9.76, 31.29], [-0.84, 6.72, 48.73], [1.72, 7.07, 48.9], [1.73, 7.08, 46.39], [-0.84, 6.71, 46.32], [-0.84, 6.71, 43.84], [1.72, 7.07, 43.84], [1.72, 7.07, 41.33], [-0.84, 6.71, 41.33], [-0.84, 6.71, 38.81], [1.72, 7.07, 38.81], [1.72, 7.07, 36.3], [-0.84, 6.71, 36.3], [-0.81, 6.72, 33.77], [1.73, 7.11, 33.8], [1.72, 7.2, 31.38], [-0.79, 6.7, 31.26], [0.18, 1.64, 48.73], [2.75, 2.0, 48.9], [2.76, 2.0, 46.39], [0.18, 1.63, 46.32], [0.18, 1.63, 43.84], [2.75, 2.0, 43.84], [2.75, 2.0, 41.33], [0.18, 1.63, 41.33], [0.18, 1.63, 38.81], [2.75, 2.0, 38.81], [2.75, 2.0, 36.3], [0.18, 1.63, 36.3], [0.18, 1.63, 33.79], [2.74, 1.95, 33.75], [2.68, 2.27, 31.27], [0.24, 1.53, 31.31], [7.36, 5.26, 48.73], [0.7, 12.15, 48.9], [0.71, 12.16, 46.39], [7.36, 5.26, 46.32], [7.36, 5.26, 43.84], [0.7, 12.15, 43.84], [0.7, 12.15, 41.33], [7.36, 5.26, 41.33], [7.36, 5.26, 38.81], [0.7, 12.15, 38.81], [0.7, 12.15, 36.3], [7.36, 5.26, 36.3], [7.31, 5.25, 33.79], [0.73, 12.15, 33.82], [0.36, 12.1, 31.49], [7.27, 5.25, 31.18], [-3.92, 8.89, 48.73], [-1.35, 9.25, 48.9], [-1.34, 9.26, 46.39], [-3.92, 8.89, 46.32], [-3.92, 8.89, 43.84], [-1.36, 9.25, 43.84], [-1.36, 9.25, 41.33], [-3.92, 8.89, 41.33], [-3.92, 8.89, 38.81], [-1.36, 9.25, 38.81], [-1.36, 9.25, 36.3], [-3.92, 8.89, 36.3], [-3.95, 8.88, 33.74], [-1.39, 9.26, 33.77], [-1.44, 9.24, 31.28], [-4.07, 8.93, 31.3], [-2.89, 3.81, 48.73], [-0.33, 4.17, 48.9], [-0.32, 4.18, 46.39], [-2.89, 3.81, 46.32], [-2.89, 3.81, 43.84], [-0.33, 4.17, 43.84], [-0.33, 4.17, 41.33], [-2.89, 3.81, 41.33], [-2.89, 3.81, 38.81], [-0.33, 4.17, 38.81], [-0.33, 4.17, 36.3], [-2.89, 3.81, 36.3], [-2.88, 3.8, 33.79], [-0.28, 4.17, 33.84], [-0.27, 4.12, 31.45], [-2.69, 3.73, 31.35], [4.29, 7.44, 48.73], [6.85, 7.8, 48.9], [6.86, 7.81, 46.39], [4.28, 7.43, 46.32], [4.29, 7.44, 43.84], [6.85, 7.8, 43.84], [6.85, 7.8, 41.33], [4.29, 7.44, 41.33], [4.29, 7.44, 38.81], [6.85, 7.8, 38.81], [6.85, 7.8, 36.3], [4.29, 7.44, 36.3], [4.3, 7.45, 33.77], [6.86, 7.76, 33.81], [6.86, 7.82, 31.34], [4.31, 7.44, 31.27], [2.24, 4.54, 48.73], [4.8, 4.9, 48.9], [4.81, 4.91, 46.39], [2.23, 4.53, 46.32], [2.23, 4.53, 43.84], [4.8, 4.9, 43.84], [4.8, 4.9, 41.33], [2.23, 4.53, 41.33], [2.23, 4.53, 38.81], [4.8, 4.9, 38.81], [4.8, 4.9, 36.3], [2.23, 4.53, 36.3], [2.22, 4.57, 33.77], [4.77, 4.91, 33.83], [4.78, 4.85, 31.45], [2.19, 4.63, 31.23]], "relaxed_positions_A": [[-2.31, 10.26, 7.91], [4.61, 5.04, 7.1], [-4.62, 6.46, 9.52], [-2.31, 8.11, 9.65], [-2.31, 9.79, 11.91], [4.62, 4.9, 11.91], [4.62, 6.53, 14.22], [-2.31, 8.16, 14.22], [-2.31, 9.79, 16.53], [4.62, 4.9, 16.53], [-4.62, 6.53, 18.83], [-2.31, 8.16, 18.83], [-2.31, 9.79, 21.14], [4.62, 4.9, 21.14], [-4.62, 6.53, 23.45], [-2.31, 8.16, 23.45], [-2.3, 9.68, 25.84], [4.64, 4.81, 25.68], [-4.68, 6.76, 27.95], [-2.3, 8.26, 28.23], [2.3, 3.73, 7.91], [-0.0, 5.04, 7.1], [-0.0, 12.99, 9.52], [-6.93, 8.11, 9.65], [2.31, 3.26, 11.91], [0.0, 4.9, 11.91], [0.0, 6.53, 14.22], [2.31, 1.63, 14.22], [2.31, 3.26, 16.53], [0.0, 4.9, 16.53], [0.0, 0.0, 18.83], [2.31, 1.63, 18.83], [2.31, 3.26, 21.14], [0.0, 4.9, 21.14], [0.0, 0.0, 23.45], [2.31, 1.63, 23.45], [2.32, 3.23, 25.78], [-0.02, 4.82, 25.69], [0.04, 0.44, 27.46], [2.29, 1.85, 28.19], [2.3, 10.26, 7.91], [-0.0, 11.57, 7.1], [-0.0, 6.46, 9.52], [2.3, 8.11, 9.65], [2.31, 9.79, 11.91], [0.0, 11.42, 11.91], [0.0, 13.05, 14.22], [2.31, 8.16, 14.22], [2.31, 9.79, 16.53], [0.0, 11.42, 16.53], [0.0, 6.53, 18.83], [2.31, 8.16, 18.83], [2.31, 9.79, 21.14], [0.0, 11.42, 21.14], [0.0, 6.53, 23.45], [2.31, 8.16, 23.45], [2.35, 9.76, 25.8], [0.0, 11.35, 25.71], [-0.02, 6.93, 27.46], [2.32, 8.24, 28.17], [-2.31, 3.73, 7.91], [-4.62, 5.04, 7.1], [4.61, 6.46, 9.52], [6.92, 8.11, 9.65], [-2.31, 3.26, 11.91], [-4.62, 4.9, 11.91], [-4.62, 6.53, 14.22], [6.92, 8.16, 14.22], [-2.31, 3.26, 16.53], [-4.62, 4.9, 16.53], [4.62, 6.53, 18.83], [6.92, 8.16, 18.83], [-2.31, 3.26, 21.14], [-4.62, 4.9, 21.14], [4.62, 6.53, 23.45], [-2.31, 1.63, 23.45], [-2.37, 3.22, 25.81], [-4.62, 4.93, 25.8], [4.62, 6.92, 27.45], [-2.31, 1.71, 28.19], [-5.97, 6.0, 48.74], [-3.4, 6.36, 48.91], [-3.39, 6.37, 46.4], [-5.97, 5.99, 46.34], [-5.97, 5.99, 43.85], [-3.4, 6.36, 43.85], [-3.4, 6.36, 41.34], [-5.97, 5.99, 41.34], [-5.97, 5.99, 38.83], [-3.4, 6.36, 38.83], [-3.4, 6.36, 36.31], [-5.97, 5.99, 36.31], [-5.94, 5.99, 33.91], [-3.43, 6.35, 33.78], [-3.22, 6.18, 31.34], [-5.37, 5.68, 30.39], [1.21, 9.63, 48.74], [3.78, 9.98, 48.91], [3.79, 9.99, 46.4], [1.21, 9.62, 46.34], [1.21, 9.62, 43.85], [3.78, 9.98, 43.85], [3.78, 9.98, 41.34], [1.21, 9.62, 41.34], [1.21, 9.62, 38.83], [3.78, 9.98, 38.83], [3.78, 9.98, 36.31], [1.21, 9.62, 36.31], [1.19, 9.64, 33.74], [3.78, 10.04, 33.74], [3.91, 9.92, 31.22], [1.13, 9.76, 31.31], [-0.84, 6.72, 48.74], [1.73, 7.08, 48.91], [1.74, 7.09, 46.4], [-0.84, 6.72, 46.34], [-0.84, 6.72, 43.85], [1.72, 7.08, 43.85], [1.72, 7.08, 41.34], [-0.84, 6.72, 41.34], [-0.84, 6.72, 38.83], [1.72, 7.08, 38.83], [1.72, 7.08, 36.31], [-0.84, 6.72, 36.31], [-0.81, 6.74, 33.76], [1.73, 7.12, 33.81], [1.73, 7.2, 31.34], [-0.78, 6.7, 31.28], [0.19, 1.65, 48.74], [2.75, 2.01, 48.91], [2.76, 2.01, 46.4], [0.19, 1.64, 46.34], [0.19, 1.64, 43.85], [2.75, 2.01, 43.85], [2.75, 2.01, 41.34], [0.19, 1.64, 41.34], [0.19, 1.64, 38.83], [2.75, 2.01, 38.83], [2.75, 2.01, 36.31], [0.19, 1.64, 36.31], [0.2, 1.63, 33.78], [2.75, 1.95, 33.78], [2.68, 2.25, 31.23], [0.24, 1.54, 31.33], [7.37, 5.27, 48.74], [0.7, 12.16, 48.91], [0.71, 12.17, 46.4], [7.36, 5.27, 46.34], [7.36, 5.27, 43.85], [0.7, 12.16, 43.85], [0.7, 12.16, 41.34], [7.36, 5.27, 41.34], [7.36, 5.27, 38.83], [0.7, 12.16, 38.83], [0.7, 12.16, 36.31], [7.36, 5.27, 36.31], [7.3, 5.25, 33.77], [0.73, 12.15, 33.83], [0.4, 12.1, 31.46], [7.27, 5.26, 31.21], [-3.91, 8.9, 48.74], [-1.35, 9.26, 48.91], [-1.34, 9.27, 46.4], [-3.92, 8.9, 46.34], [-3.92, 8.9, 43.85], [-1.35, 9.26, 43.85], [-1.35, 9.26, 41.34], [-3.92, 8.9, 41.34], [-3.92, 8.9, 38.83], [-1.35, 9.26, 38.83], [-1.35, 9.26, 36.31], [-3.92, 8.9, 36.31], [-3.95, 8.88, 33.74], [-1.39, 9.26, 33.79], [-1.45, 9.24, 31.24], [-4.07, 8.94, 31.33], [-2.89, 3.82, 48.74], [-0.32, 4.18, 48.91], [-0.32, 4.19, 46.4], [-2.89, 3.82, 46.34], [-2.89, 3.82, 43.85], [-0.33, 4.18, 43.85], [-0.33, 4.18, 41.34], [-2.89, 3.82, 41.34], [-2.89, 3.82, 38.83], [-0.33, 4.18, 38.83], [-0.33, 4.18, 36.31], [-2.89, 3.82, 36.31], [-2.87, 3.79, 33.78], [-0.28, 4.18, 33.86], [-0.28, 4.14, 31.44], [-2.7, 3.75, 31.36], [4.29, 7.45, 48.74], [6.85, 7.81, 48.91], [6.86, 7.82, 46.4], [4.29, 7.44, 46.34], [4.29, 7.45, 43.85], [6.85, 7.81, 43.85], [6.85, 7.81, 41.34], [4.29, 7.45, 41.34], [4.29, 7.45, 38.83], [6.85, 7.81, 38.83], [6.85, 7.81, 36.31], [4.29, 7.45, 36.31], [4.3, 7.46, 33.76], [6.86, 7.77, 33.83], [6.87, 7.82, 31.31], [4.32, 7.44, 31.29], [2.24, 4.55, 48.74], [4.8, 4.91, 48.91], [4.81, 4.92, 46.4], [2.24, 4.54, 46.34], [2.24, 4.54, 43.85], [4.8, 4.91, 43.85], [4.8, 4.91, 41.34], [2.24, 4.54, 41.34], [2.24, 4.54, 38.83], [4.8, 4.91, 38.83], [4.8, 4.91, 36.31], [2.24, 4.54, 36.31], [2.22, 4.58, 33.76], [4.77, 4.92, 33.84], [4.77, 4.87, 31.44], [2.2, 4.63, 31.25]], "largest_force_eV_per_A": 0.044}, "notes_on_the_results": {"warnings": ["The crystals have begun to react or mix, and the values include that. These atoms have lost at least half of their shortest bonds to their own crystal, and are bonded to the other: 1 Cl of LiCl (from Li to Cd)."]}, "run_times": ["structure search with the learned potential PET-MAD and D3 (224 atoms): 207 s on 16 vCPUs (Intel Xeon).", "r²SCAN+rVV10 potentials and edges of a bulk crystal in our DFT code, 2 runs (2 atoms): 4 to 7 s each on 16 vCPUs (AMD EPYC).", "HSE06 band edges of a bulk crystal in our DFT code, 2 runs (2 atoms): 4 to 9 s each on 16 vCPUs (AMD EPYC).", "r²SCAN+rVV10 relaxation of a slab in our DFT code, 3 runs (80 to 224 atoms): 42 to 343 s each on 16 vCPUs (AMD EPYC, Intel Xeon).", "r²SCAN+rVV10 single point of a slab in our DFT code, 3 runs (80 to 224 atoms): 34 to 205 s each on 16 vCPUs (AMD EPYC, Intel Xeon)."]}